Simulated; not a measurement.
{"series": "Paramagnetic interstitials in cubic BN, at the charge 0", "what_changes": "what is there (a small v is a vacancy)", "about": "These values are gathered from the members' own records, and the series may have further members that aren't given here. A pair of members is compared in the methods that have both. The methods disagree on it if two put it in opposite orders, each by more than any stated margin, and it's otherwise too close to tell if one is within that margin. Signs are counted likewise. A percentage is null where the mean size is within the margin. Agreement between methods doesn't show that they're right.", "quantities": [{"quantity": "the principal hyperfine coupling of ¹¹B, for the shell and along the axis where it's largest in HSE06, in MHz", "methods_and_checks": ["These are calculated by DFT in VASP, in HSE06, a dielectric-dependent PBE0, r²SCAN and PBEsol, all at HSE06's static structure, with no spin–orbit coupling. Even in the hybrids, a small isotropic part can be off by tens of per cent or more for that reason, as each record's tests on radicals show. Each cell has one k-point. For the same spin density a coupling goes as 1/S. Against measured couplings, HSE06's median error in size was 7% for nuclei other than transition-metal guests' own, which passed our check, and 39% for those, which missed it: d³ and d⁵ ions were too small, and the d⁷ and d⁸ ions of Co, Ni and Cu too large."], "members": [{"member": "B_i, S = 1/2", "HSE06": 127.0, "DD-PBE0": 126.0, "r²SCAN": 136.0, "PBEsol": 112.0}, {"member": "H_i, S = 1/2", "HSE06": 158.0, "DD-PBE0": 156.0, "r²SCAN": 197.0, "PBEsol": 115.0}, {"member": "N_i, S = 1/2", "HSE06": 22.1, "DD-PBE0": 22.2, "r²SCAN": 21.9, "PBEsol": 22.7}], "agreement": {"margin": 1.0, "all methods": {"on_each_member's_sign": {"agree": 3, "disagree": 0}, "on_each_pair's_order": {"agree": 3, "disagree": 0}}, "DD-PBE0 against HSE06": {"on_each_member's_sign": {"agree": 3, "disagree": 0}, "on_each_pair's_order": {"agree": 3, "disagree": 0}, "mean_difference": -0.967, "mean_absolute_difference_as_percent_of_the_mean_size": 1.0, "mean_absolute_difference_in_changes_between_members_as_percent_of_their_mean_size": 1.5}, "r²SCAN against HSE06": {"on_each_member's_sign": {"agree": 3, "disagree": 0}, "on_each_pair's_order": {"agree": 3, "disagree": 0}, "mean_difference": 15.9, "mean_absolute_difference_as_percent_of_the_mean_size": 15.7, "mean_absolute_difference_in_changes_between_members_as_percent_of_their_mean_size": 28.8}, "PBEsol against HSE06": {"on_each_member's_sign": {"agree": 3, "disagree": 0}, "on_each_pair's_order": {"agree": 3, "disagree": 0}, "mean_difference": -19.1, "mean_absolute_difference_as_percent_of_the_mean_size": 19.1, "mean_absolute_difference_in_changes_between_members_as_percent_of_their_mean_size": 32.1}}}, {"quantity": "the principal hyperfine coupling of ¹⁴N, for the shell and along the axis where it's largest in HSE06, in MHz", "methods_and_checks": ["These are calculated by DFT in VASP, in HSE06, a dielectric-dependent PBE0, r²SCAN and PBEsol, all at HSE06's static structure, with no spin–orbit coupling. Even in the hybrids, a small isotropic part can be off by tens of per cent or more for that reason, as each record's tests on radicals show. Each cell has one k-point. For the same spin density a coupling goes as 1/S. Against measured couplings, HSE06's median error in size was 7% for nuclei other than transition-metal guests' own, which passed our check, and 39% for those, which missed it: d³ and d⁵ ions were too small, and the d⁷ and d⁸ ions of Co, Ni and Cu too large."], "members": [{"member": "B_i, S = 1/2", "HSE06": 77.3, "DD-PBE0": 75.6, "r²SCAN": 89.1, "PBEsol": 60.4}, {"member": "H_i, S = 1/2", "HSE06": 79.9, "DD-PBE0": 78.9, "r²SCAN": 80.5, "PBEsol": 68.3}, {"member": "N_i, S = 1/2", "HSE06": 59.1, "DD-PBE0": 57.9, "r²SCAN": 65.9, "PBEsol": 48.3}], "agreement": {"margin": 1.0, "all methods": {"on_each_member's_sign": {"agree": 3, "disagree": 0}, "on_each_pair's_order": {"agree": 2, "disagree": 1}}, "DD-PBE0 against HSE06": {"on_each_member's_sign": {"agree": 3, "disagree": 0}, "on_each_pair's_order": {"agree": 3, "disagree": 0}, "mean_difference": -1.3, "mean_absolute_difference_as_percent_of_the_mean_size": 1.8, "mean_absolute_difference_in_changes_between_members_as_percent_of_their_mean_size": 3.4}, "r²SCAN against HSE06": {"on_each_member's_sign": {"agree": 3, "disagree": 0}, "on_each_pair's_order": {"agree": 2, "disagree": 1}, "mean_difference": 6.4, "mean_absolute_difference_as_percent_of_the_mean_size": 8.9, "mean_absolute_difference_in_changes_between_members_as_percent_of_their_mean_size": 53.8}, "PBEsol against HSE06": {"on_each_member's_sign": {"agree": 3, "disagree": 0}, "on_each_pair's_order": {"agree": 3, "disagree": 0}, "mean_difference": -13.1, "mean_absolute_difference_as_percent_of_the_mean_size": 18.2, "mean_absolute_difference_in_changes_between_members_as_percent_of_their_mean_size": 29.3}}}]}